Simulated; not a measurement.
{"material": "C2/m Ni₃Sn₄(100) on Pnma LaBO₃(100)", "family": "metals on semiconductors and insulators", "design": {"substrate": "LaBO3", "film": "Ni3Sn4", "fit": 1}, "method": "One abrupt interface between two stoichiometric slabs in vacuum, at 0 K, with the film strained to the substrate. Indices are on the axes of each space group's standard setting. Each crystal was relaxed beforehand in r²SCAN+rVV10 in VASP. The learned potential PET-MAD ranked its faces and endings, and with D3 chose the arrangement, and but for magnetic metals and some other magnets set the film's thinning and inner displacements and each slab's far face, which DFT holds as they are. r²SCAN+rVV10 in our DFT code (PAW, 480 eV, dipole correction) relaxed up to 6 Å on each side of the interface, and the same atoms of each slab alone, for up to three pairs of endings. The values are those of the pair with the highest work of separation less the cost of its two cuts, which is the potential's less what the bare slabs gain in DFT. That pair's bare film is then compared, by its shape, with a table, made once beforehand, of the substrates that this library's calculations relaxed for the same cut of its face. Here the most like of them lies clearly above the lowest in a cell that tiles this one, of those with no more paired anions. So the film is also started from that lowest slab, strained to fit, and relaxed and run in the same way as the search's. It ends 0.41 J/m² lower, so the work of separation, the film's bare levels and the dipole are that film's. Band edges are those of the unstrained bulk crystals in HSE06, plus any spin–orbit shift, lined up by the atoms' potentials in each slab's middle, and followed to the interface along any field there. The spin–orbit shifts of LaBO₃ are from r²SCAN in VASP.", "check_against_measurements": {"summary": "The barriers were compared with published measurements on 249 pairs, whatever face was measured and with a pair's two barriers related by its measured gap, and were 0.45 eV off for electrons and 0.53 for holes (root mean square), with the largest misses on wide gaps. Their differences between two substrates under one metal beat predicting none, though for electrons only narrowly without the gaps of over 5 eV, but those between two metals on one substrate didn't: they were 0.44 eV off against 0.38, though 70% of those measured at 0.2 eV or more had the right sign. The works were compared with those of 62 pairs, mostly from liquid drops on ceramics or glass and then raised by 28% (the median by which the solid metals' calculated surface energies exceed their liquids' measured surface tensions), and were 0.76 J/m² too high on average, most of all on nitrides, SiC and diamond, and their differences were worse than predicting none (1.04 against 0.54 J/m²). The dipole is unchecked. Where two metals' barriers were calculated to differ by 0.65 eV or more, the measured difference was typically a third of that, so a ranking of metals is the calculation's, and may not hold in real contacts. The 25 electron barriers that were calculated at 0.6 eV or less, with 1.5 eV or more for holes, were 0.5 eV too low on average. About a fifth of the library was added after this comparison: most of its magnets, ordered alloys and semimetals, every crystal of over 24 atoms, and those with Pr, Nd or a noble gas. Eleven electron barriers with those metals, seven of them Cr's, were then 0.77 eV off, or 0.43 without Cr on BN, which was 2.2 eV too low. Three more were stopped unfinished.", "properties": {"electron barrier": {"bar": "missed, with an error in a change of substrate of 0.63 eV, against a bar of 0.40 and 1.31 for predicting no change", "least_change_taken_as_resolved": "0.65 eV"}, "hole barrier": {"bar": "missed, with an error in a change of substrate of 0.80 eV, against a bar of 0.40 and 1.71 for predicting no change", "least_change_taken_as_resolved": "0.8 eV"}}, "failed": {"a barrier's change between two metals on one substrate": "an error of 0.44 eV, against a bar of 0.40 and 0.38 for predicting no change", "work of separation": "an error in a change of 1.04 J/m², against a bar of 0.45 and 0.54 for predicting no change"}}, "known_limit": "Against measurements of liquid metals on crystals with a gap, this method's works of separation did worse than predicting no change. They are those of ideal, clean faces, and can be many times the measured ones, above all on diamond, SiC and nitrides.", "warnings": ["Nothing tests how far the two crystals would react in time, or whether this interface could be grown. Other faces, endings or oxygen contents can give very different values."], "caution": "Some of these results are doubtful; see the notes after them.", "substrate": {"formula": "LaBO3", "space_group": "Pnma", "lattice_lengths_A": [5.806, 5.108, 8.235], "face": "(100)", "cells_in_the_ending": 1, "outer_planes_before_relaxing": "BO₃, La₂ at 1.0 Å, BO₃ at 1.9 Å, BO₃ at 2.9 Å", "on_the_relaxed_bare_face": "each element's outermost atom lies at a depth of 0.0 Å for B, 0.0 Å for O and 0.8 Å for La", "hse06_gap_eV": 6.73, "r2scan_rvv10_gap_without_spin_orbit_coupling_eV": 5.33, "spin_orbit_coupling_included": true, "bare_ionisation_energy_eV": 7.16, "bare_electron_affinity_eV": 0.43}, "film": {"formula": "Ni3Sn4", "space_group": "C2/m", "lattice_lengths_A": [12.135, 4.041, 5.201], "face": "(100)", "cells_in_the_ending": 1, "outer_planes_before_relaxing": "Ni, Sn at 0.8 Å, Sn at 2.0 Å, Ni at 2.5 Å", "on_the_relaxed_bare_face": "each element's outermost atom lies at a depth of 0.0 Å for Ni and 0.5 Å for Sn", "note": "The lattice lengths are the unstrained crystal's, and the bare levels the strained film's.", "bare_work_function_eV": 4.36}, "fit": "2 cells of Ni₃Sn₄(100) on 1 of LaBO₃(100), with [001] along [010], in 42.1 Å² and 98 atoms; the film is strained by +1.9% and −1.8% in the plane and +0.1% along its normal", "values": {"electron_barrier_eV": 2.81, "hole_barrier_eV": 3.92, "work_of_separation_J_per_m2": 0.9, "shortest_distance_across_A": 1.93, "interface_dipole_eV": 1.12}, "standard_errors": {}, "definitions": {"electron_barrier_eV": "The substrate's conduction edge less the Fermi level.", "hole_barrier_eV": "The Fermi level less the substrate's valence edge.", "work_of_separation_J_per_m2": "The energy to part the interface into two relaxed slabs, with the film still strained.", "shortest_distance_across_A": "The shortest distance between an atom of the substrate and one of the film.", "interface_dipole_eV": "How far joining raises the film's levels against the substrate's, from where a common vacuum level puts them."}, "search": ["the learned potential PET-MAD, with D3's dispersion, relaxed 48 placings of 3 pairs of endings, and has a work of separation of 1.34 J/m² for this one, against its own bare slabs", "LaBO₃ ends, before relaxing and in one cell of its face, in BO₃, La₂ at 1.0 Å, BO₃ at 1.9 Å, BO₃ at 2.9 Å", "Ni₃Sn₄ ends, before relaxing and in one cell of its face, in Ni, Sn at 0.8 Å, Sn at 2.0 Å, Ni at 2.5 Å"], "other_endings": ["with Ni₃Sn₄ ending in Sn, Ni at 0.8 Å, Sn at 1.7 Å, Sn at 2.9 Å, the search's own cells rank 0.35 J/m² behind in the same DFT, and that pair was taken no further", "with Ni₃Sn₄ ending in Sn, Ni at 0.5 Å, Ni at 1.3 Å, Sn at 1.8 Å, the search's own cells rank 0.41 J/m² behind in the same DFT, and that pair was taken no further"], "bonding": "shortest distance across 1.93 Å (Ni–O, the film's atom first); contacts within 1.17 times their covalent radii and 0.7 Å of both atoms' shortest: Ni–O 4.8 per nm² at 1.93–1.94 Å, Sn–La 2.4 per nm² at 3.57 Å", "structure": {"cell_A": [[5.108, 0.0, 0.0], [0.0, 8.235, 0.0], [0.0, 0.0, 44.8]], "symbols": "B O O O La La O O O B B O O O La La O O O B B O O O La La O O O B B O O O La La O O O B B O O O La La O O O B B O O O La La O O O B B O O O La La O O O B Sn Sn Ni Ni Sn Sn Ni Sn Sn Ni Ni Sn Sn Ni Sn Sn Ni Ni Sn Sn Ni Sn Sn Ni Ni Sn Sn Ni", "substrate_atoms": 70, "positions_from_the_learned_potential_A": [[1.28, 2.05, 6.7], [0.1, 2.78, 6.82], [2.45, 2.78, 6.83], [1.28, 0.69, 6.73], [1.28, 4.7, 7.69], [3.83, 0.89, 7.54], [3.83, 4.76, 8.5], [5.02, 6.81, 8.43], [2.64, 6.81, 8.43], [3.83, 6.14, 8.49], [1.28, 2.14, 9.53], [0.09, 1.47, 9.56], [2.47, 1.47, 9.56], [1.28, 3.52, 9.66], [1.28, 7.56, 10.37], [3.83, 3.44, 10.54], [3.83, 7.64, 11.34], [5.02, 5.58, 11.4], [2.65, 5.58, 11.4], [3.83, 6.28, 11.43], [1.28, 1.97, 12.41], [0.09, 2.66, 12.43], [2.46, 2.66, 12.43], [1.28, 0.6, 12.5], [1.28, 4.81, 13.33], [3.83, 0.7, 13.41], [3.83, 4.72, 14.25], [5.02, 6.78, 14.32], [2.64, 6.78, 14.32], [3.83, 6.08, 14.34], [1.28, 2.15, 15.31], [0.09, 1.45, 15.34], [2.46, 1.45, 15.34], [1.28, 3.52, 15.4], [1.28, 7.54, 16.24], [3.83, 3.42, 16.32], [3.83, 7.64, 17.16], [5.02, 5.57, 17.22], [2.64, 5.57, 17.22], [3.83, 6.27, 17.24], [1.28, 1.97, 18.22], [0.09, 2.66, 18.24], [2.46, 2.66, 18.24], [1.28, 0.6, 18.3], [1.28, 4.81, 19.14], [3.83, 0.7, 19.22], [3.83, 4.72, 20.06], [5.02, 6.78, 20.12], [2.64, 6.78, 20.12], [3.83, 6.08, 20.14], [1.28, 2.15, 21.13], [0.1, 1.44, 21.14], [2.46, 1.45, 21.17], [1.27, 3.51, 21.22], [1.28, 7.55, 22.04], [3.83, 3.41, 22.12], [3.83, 7.64, 22.97], [5.03, 5.58, 23.05], [2.67, 5.55, 22.94], [3.84, 6.27, 23.04], [1.26, 1.98, 24.06], [0.05, 2.63, 24.05], [2.43, 2.7, 24.11], [1.31, 0.61, 24.13], [1.33, 4.84, 24.93], [3.76, 0.65, 24.99], [4.01, 4.71, 25.91], [5.03, 6.88, 25.74], [2.71, 6.69, 25.6], [3.89, 6.09, 25.84], [0.26, 5.61, 38.1], [3.19, 3.55, 37.15], [0.68, 3.54, 36.4], [4.3, 5.6, 35.64], [1.77, 5.6, 35.21], [4.57, 3.54, 34.04], [3.24, 5.6, 33.16], [1.88, 7.67, 32.3], [4.74, 5.64, 31.15], [2.21, 5.59, 30.72], [0.75, 7.7, 29.89], [3.24, 3.48, 29.32], [1.18, 5.55, 28.39], [4.78, 3.82, 27.44], [0.26, 1.49, 38.1], [3.19, 7.66, 37.15], [0.68, 7.66, 36.4], [4.3, 1.49, 35.64], [1.77, 1.49, 35.21], [4.57, 7.66, 34.04], [3.24, 1.48, 33.16], [1.86, 3.52, 32.32], [4.72, 1.45, 31.16], [2.17, 1.48, 30.59], [0.66, 3.51, 29.92], [3.3, 7.75, 29.16], [0.9, 1.66, 28.05], [0.09, 7.61, 27.5]], "relaxed_positions_A": [[1.28, 2.05, 6.7], [0.1, 2.78, 6.82], [2.45, 2.78, 6.83], [1.28, 0.69, 6.73], [1.28, 4.7, 7.69], [3.83, 0.89, 7.54], [3.83, 4.76, 8.5], [5.02, 6.81, 8.43], [2.64, 6.81, 8.43], [3.83, 6.14, 8.49], [1.28, 2.14, 9.53], [0.09, 1.47, 9.56], [2.47, 1.47, 9.56], [1.28, 3.52, 9.66], [1.28, 7.56, 10.37], [3.83, 3.44, 10.54], [3.83, 7.64, 11.34], [5.02, 5.58, 11.4], [2.65, 5.58, 11.4], [3.83, 6.28, 11.43], [1.28, 1.97, 12.41], [0.09, 2.66, 12.43], [2.46, 2.66, 12.43], [1.28, 0.6, 12.5], [1.28, 4.81, 13.33], [3.83, 0.7, 13.41], [3.83, 4.72, 14.25], [5.02, 6.78, 14.32], [2.64, 6.78, 14.32], [3.83, 6.08, 14.34], [1.28, 2.15, 15.31], [0.09, 1.45, 15.34], [2.46, 1.45, 15.34], [1.28, 3.52, 15.4], [1.28, 7.54, 16.24], [3.83, 3.42, 16.32], [3.83, 7.64, 17.16], [5.02, 5.57, 17.22], [2.64, 5.57, 17.22], [3.83, 6.27, 17.24], [1.28, 1.97, 18.22], [0.09, 2.66, 18.24], [2.46, 2.66, 18.24], [1.28, 0.6, 18.3], [1.28, 4.81, 19.14], [3.83, 0.7, 19.22], [3.83, 4.72, 20.06], [5.02, 6.78, 20.12], [2.64, 6.78, 20.12], [3.83, 6.08, 20.14], [1.28, 2.15, 21.13], [0.1, 1.44, 21.14], [2.47, 1.46, 21.16], [1.27, 3.51, 21.22], [1.28, 7.54, 22.05], [3.83, 3.41, 22.13], [3.83, 7.63, 22.95], [5.03, 5.58, 23.06], [2.67, 5.55, 22.93], [3.83, 6.26, 23.03], [1.25, 1.97, 24.07], [0.05, 2.62, 24.06], [2.43, 2.69, 24.11], [1.3, 0.6, 24.12], [1.33, 4.83, 24.93], [3.76, 0.64, 25.0], [4.05, 4.7, 25.92], [5.03, 6.9, 25.79], [2.71, 6.66, 25.58], [3.91, 6.08, 25.85], [0.24, 5.65, 38.15], [3.17, 3.59, 37.2], [0.66, 3.59, 36.45], [4.28, 5.65, 35.69], [1.75, 5.65, 35.26], [4.55, 3.59, 34.09], [3.21, 5.65, 33.22], [1.85, 7.72, 32.34], [4.7, 5.7, 31.17], [2.19, 5.63, 30.79], [0.74, 7.74, 29.94], [3.24, 3.53, 29.35], [1.24, 5.6, 28.42], [4.8, 3.87, 27.5], [0.24, 1.54, 38.15], [3.17, 7.71, 37.2], [0.66, 7.71, 36.45], [4.28, 1.53, 35.69], [1.75, 1.53, 35.26], [4.55, 7.71, 34.09], [3.21, 1.53, 33.22], [1.83, 3.57, 32.36], [4.7, 1.5, 31.19], [2.16, 1.53, 30.62], [0.65, 3.57, 29.97], [3.28, 7.82, 29.14], [0.98, 1.71, 28.1], [0.11, 7.67, 27.54]], "largest_force_eV_per_A": 0.031}, "notes_on_the_results": {"warnings": ["Alone, the slab of Ni₃Sn₄ has rearranged, moving an atom of Ni by 2.6 Å. Its bare levels are that slab's, and the work is measured against it.", "The joined cell is the search's own, and wasn't started again from the lower bare film, so it may not be the lowest. A lower one would have a higher work, and could have another line-up and dipole.", "The comparison with measurements had each search's own bare slabs and joined cell, so it doesn't test a work that is found this way."]}, "run_times": ["structure search with the learned potential PET-MAD and D3 (98 atoms): 208 s on 16 vCPUs (AMD EPYC).", "r²SCAN+rVV10 potentials and edges of a bulk crystal in our DFT code (20 atoms): 9 s on 16 vCPUs (AMD EPYC).", "HSE06 band edges of a bulk crystal in our DFT code (20 atoms): 14 s on 16 vCPUs (AMD EPYC).", "r²SCAN+rVV10 relaxation of a slab in our DFT code, 7 runs (28 to 98 atoms): 45 to 420 s each on 16 vCPUs (Intel Xeon).", "r²SCAN+rVV10 single point of a slab in our DFT code, 7 runs (28 to 98 atoms): 19 to 283 s each on 16 vCPUs (AMD EPYC, Intel Xeon).", "r²SCAN+rVV10 relaxation of the film that starts from the table's slab in our DFT code (28 atoms): 29 s on 16 vCPUs (Intel Xeon).", "r²SCAN+rVV10 single point of the film that starts from the table's slab in our DFT code (28 atoms): 36 s on 16 vCPUs (Intel Xeon).", "HSE06 band edges of LaBO₃, at listed points and over the zone, in our DFT code (20 atoms): 20 s on 16 vCPUs (AMD EPYC)."]}